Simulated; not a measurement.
{"series": "Adsorption of compounds of Ru on hydroxylated monoclinic HfO₂(-111), with 2.3 terminal OH, 2.3 bridging OH and 2.3 H₂O per nm², beyond DFT", "what_changes": "the ligands", "about": "These values are gathered from the members' own records, and the series may have further members that aren't given here. A pair of members is compared in the methods that have both. The methods disagree on it if two put it in opposite orders, each by more than any stated margin, and it's otherwise too close to tell if one is within that margin. Signs are counted likewise. A percentage is null where the mean size is within the margin. Agreement between methods doesn't show that they're right.", "quantities": [{"quantity": "adsorption energy, in eV", "methods_and_checks": ["Plane-wave PAW DFT, with one adsorbate in a periodic slab's cell. A learned potential proposed the poses, r²SCAN+rVV10 relaxed the best, and the other functionals took its lowest structure, which they relaxed again on metals and left as it was elsewhere, so another form may be lower in them. Each value is for the lowest structure found in which the adsorbate stays whole, counted from the clean slab and the free adsorbate, and is negative for binding. A member that reacted in every start, or in effect in its lowest structure, is missing. Reactions weren't searched for and no barrier was calculated, so a member with no remark on a lower product may be only metastable too. Members can also differ in their cell, as each one's coverage shows, and unlike surfaces in their slab's thickness and in how fully they're ended. The methods beyond DFT are single points on r²SCAN+rVV10's structures. The RPA takes the whole slab and PBEsol's orbitals, and rSE adds renormalised single excitations. A CCSD(T)-corrected value is RPA+rSE's on the slab, or failing that r²SCAN+rVV10's, plus CCSD(T)'s difference from it on a capped cluster."], "members": [{"member": "RuO4", "note": "0.8 per nm²; O bonded to the surface's Hf at 2.19 Å, hydrogen-bonded, with 1 O–H bond of the slab opened; in r²SCAN+rVV10 its class is unchecked against measurements; in RPA+rSE its class is unchecked against measurements; a value beyond DFT has a doubt", "RPA+rSE": -1.23, "RPA": -0.64, "r²SCAN+rVV10": -1.01, "rev-vdW-DF2": -0.63, "RPBE-D3": -0.23, "HSE06-D3": -0.66, "ωB97M-V": -0.59}, {"member": "RuCp2", "note": "0.8 per nm²; no bond to the surface; in r²SCAN+rVV10 its class is unchecked against measurements; in RPA+rSE its class is unchecked against measurements", "RPA+rSE": -0.73, "RPA": -0.53, "r²SCAN+rVV10": -0.81, "rev-vdW-DF2": -0.6, "RPBE-D3": -0.78, "HSE06-D3": -0.92, "ωB97M-V": -0.85}], "agreement": {"margin": 0.05, "all methods": {"on_each_member's_sign": {"agree": 2, "disagree": 0}, "on_each_pair's_order": {"agree": 0, "disagree": 1}}, "RPA against RPA+rSE": {"on_each_member's_sign": {"agree": 2, "disagree": 0}, "on_each_pair's_order": {"agree": 1, "disagree": 0}, "mean_difference": 0.395, "mean_absolute_difference_as_percent_of_the_mean_size": 40.3, "mean_absolute_difference_in_changes_between_members_as_percent_of_their_mean_size": 78.0}, "r²SCAN+rVV10 against RPA+rSE": {"on_each_member's_sign": {"agree": 2, "disagree": 0}, "on_each_pair's_order": {"agree": 1, "disagree": 0}, "mean_difference": 0.07, "mean_absolute_difference_as_percent_of_the_mean_size": 15.3, "mean_absolute_difference_in_changes_between_members_as_percent_of_their_mean_size": 60.0}, "rev-vdW-DF2 against RPA+rSE": {"on_each_member's_sign": {"agree": 2, "disagree": 0}, "on_each_pair's_order": {"agree": 0, "disagree": 0, "too_close_to_tell": 1}, "mean_difference": 0.365, "mean_absolute_difference_as_percent_of_the_mean_size": 37.2, "mean_absolute_difference_in_changes_between_members_as_percent_of_their_mean_size": 94.0}, "RPBE-D3 against RPA+rSE": {"on_each_member's_sign": {"agree": 2, "disagree": 0}, "on_each_pair's_order": {"agree": 0, "disagree": 1}, "mean_difference": 0.475, "mean_absolute_difference_as_percent_of_the_mean_size": 53.6, "mean_absolute_difference_in_changes_between_members_as_percent_of_their_mean_size": 210.0}, "HSE06-D3 against RPA+rSE": {"on_each_member's_sign": {"agree": 2, "disagree": 0}, "on_each_pair's_order": {"agree": 0, "disagree": 1}, "mean_difference": 0.19, "mean_absolute_difference_as_percent_of_the_mean_size": 38.8, "mean_absolute_difference_in_changes_between_members_as_percent_of_their_mean_size": 152.0}, "ωB97M-V against RPA+rSE": {"on_each_member's_sign": {"agree": 2, "disagree": 0}, "on_each_pair's_order": {"agree": 0, "disagree": 1}, "mean_difference": 0.26, "mean_absolute_difference_as_percent_of_the_mean_size": 38.8, "mean_absolute_difference_in_changes_between_members_as_percent_of_their_mean_size": 152.0}}}]}